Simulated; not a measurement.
{"reaction": "Ir(CH2CHCH2)(CO)3 + SiH3N(CH3)2 → Ir(N(CH3)2)(CO)3 + SiH3CH2CHCH2", "what": "Exchange of ligands in the gas: CH2CHCH2 on Ir changes places with N(CH3)2 on the Si of SiH3N(CH3)2.", "abbreviations": {"CH2CHCH2": "allyl"}, "about": "One reaction of two uncharged molecules in the gas. The first is a precursor for atomic layer or chemical vapour deposition, a fragment of one or the product of its earlier exchanges, and the other a co-reactant, etchant, by-product or radical that it may meet. Such reactions run where doses overlap, and are only analogues of those on a surface. The reaction was listed by rule, so the same pair may react faster in another way, and its molecules may never have been made. Each is taken as a monomer, though some, such as BH3 and many of Al's, dimerise. Formulas show which atoms are joined, and no multiple bonds.", "method": {"program": "PySCF 2.15.1, in Gaussian basis sets with density fitting. Elements beyond Kr have scalar-relativistic core potentials, and lighter ones no relativity.", "search": "The learned potential OrbMol-v2 searched each molecule's shapes, conformers and spins. It sought the path from random guesses with the bonds half made, and by drawing the free molecules together, and followed each saddle down on both sides. Isomers of one complex are taken to interconvert freely.", "structures": "The lowest few forms of each molecule and the lowest path's saddles were relaxed in ωB97X-D3(BJ), in def2-TZVP with def2-SVP on C and H. So were that path's intermediates, and the reactants' complex and the deepest one where the potential binds them by over 34 kJ/mol, in one whole spin. That functional also gave the harmonic vibrations (by finite differences), the dipoles, the Mayer bond orders and the Hirshfeld charges, whose free atoms are spherical, spin-restricted Hartree–Fock ones.", "energies": "Single points on those structures in def2-TZVPD, with no counterpoise correction. ωB97M-V is the main method, and each molecule has the spin that is lowest in it. Open shells are unrestricted, and so is a singlet saddle, pair's complex or molecule with a partly filled d shell, where ωB97X-D3(BJ) finds that lower. Those states were tested for stability only in that functional, from which the others start. The d⁰ molecules of Cr, Ru and Os were tested too, unless a doubt says otherwise, but are taken as open shells only where all four functionals prefer that by 8 kJ/mol or more, since exact exchange favours it. Other singlet molecules are restricted and untested. r²SCAN has no exact exchange, and usually puts barriers too low. Spin–orbit coupling is left out, but for the levels of free O, OH and halogen atoms, which are from separate first-order PBE0 runs in our DFT code.", "CCSD(T)": "On restricted Hartree–Fock orbitals with a frozen core, in def2-TZVPP, plus MP2's change on going to def2-QZVPP. It isn't extrapolated to a complete basis. Transition metals' outer s and p shells, and the d shells of Ga to Br and In to I, are correlated in these valence bases with no counterpoise correction, which overbinds their saddles and complexes (by up to 26 kJ/mol, or 39%, in a few tests in MP2).", "thermal_terms": "Ideal gases at 1 bar, of rigid rotors with unscaled harmonic vibrations, each in one conformer. The entropy of modes under about 100 cm⁻¹ is damped by Grimme's formula. All the methods share these terms.", "rates": "Transition-state theory from the free reactants over each saddle, with Eckart's tunnelling. That is in series with their meeting, as hard spheres 5 Å across, and with the products' parting, by detailed balance with such a meeting (or for a single product, with its falling apart at kT/h). They're forward rates, in the limit of high pressure, with any complex in a steady state. An error of 10 kJ/mol changes one eightfold at 300 °C. The shared entropies' error can be tenfold too, and isn't in the spread."}, "known_errors": ["Against measurements on small molecules, ωB97M-V missed three of our five marks. Its reaction enthalpies are off by 7 kJ/mol on average (8%) in 27 cases with no transition metal, which passed, and by 20 (24%) in 14 with one, which missed. Its 16 rates of abstraction are off threefold on average, which passed. Its 12 other rates are off twentyfold, and their changes between like cases by 106%, which missed. The worst are its only two of transition metals: Ti(NMe2)4 with NH3 is ten million times too slow, for no known reason, and Fe(CO)4 with H2, which changes spin, 20,000 times too fast. Its 20 activation energies are off by 7 kJ/mol (42%), which missed. In that order CCSD(T), which lacks that Ti case, is off by 6%, 16%, elevenfold, eightfold and 21%. Four more cases have no calculated rate. Nearly all the rates are of silanes and germanes, and none is of Mo, W, Ru, Rh or Ir, nor of an exchange between centres, a silylation, an addition to an oxo or a transfer of O.", "In 47 random cases with a rate, most of them small, a separate search from other random starts gave one over ten times higher in 1 (2%), by 300,000 times, and over ten times lower in 2.", "DFT refines only the potential's lowest saddle for a stage, unless that fails. "], "molecules": {"Ir(CH2CHCH2)(CO)3": {"spin": "singlet", "reacting_bonds": ["Ir–C 2.13 Å, order 0.48; summed over that group's 3 donor atoms, 1.79"], "charges_e": ["Ir +0.07"], "dipole_D": 1.85, "symmetry_number": 1}, "SiH3N(CH3)2": {"spin": "singlet", "reacting_bonds": ["Si–N 1.72 Å, order 1.11"], "charges_e": ["Si +0.34"], "dipole_D": 1.06, "symmetry_number": 1}, "Ir(N(CH3)2)(CO)3": {"spin": "singlet", "reacting_bonds": ["Ir–N 1.98 Å, order 0.78"], "charges_e": ["Ir +0.05"], "dipole_D": 1.33, "symmetry_number": 1}, "SiH3CH2CHCH2": {"spin": "singlet", "reacting_bonds": ["Si–C 1.88 Å, order 1.03"], "charges_e": ["Si +0.31"], "dipole_D": 0.57, "symmetry_number": 1}}, "reaction_enthalpy_at_298_K_kJ_mol": {"ωB97M-V": 93.6, "PW6B95-D3(BJ)": 79.8, "PBE0-D3(BJ)": 83.0, "r²SCAN-D4": 71.6, "CCSD(T)": 84.8, "range": "22.0 kJ/mol, 27% of their mean size", "signs": "agree"}, "of_which_zero_point_kJ_mol": -2.1, "reaction_entropy_at_298_K_J_mol_K": 16.5, "ωB97M-V_reaction_free_energy_at_1_bar_kJ_mol": {"100 °C": 87.7, "200 °C": 86.3, "300 °C": 85.0, "400 °C": 83.7}, "paths": [{"whole_spin": "singlet", "tries": 328, "path": "The lowest found. A lower one may exist.", "stages": [{"saddle_between": "the reactants' complex and the products' complex, by descents on the potential, whose saddle is like this one", "imaginary_mode_cm-1": "265i", "enthalpy_over_the_free_reactants_at_298_K_kJ_mol": {"ωB97M-V": 119.2, "PW6B95-D3(BJ)": 112.4, "PBE0-D3(BJ)": 109.1, "r²SCAN-D4": 102.6, "range": "16.6 kJ/mol, 15% of their mean size", "signs": "agree"}, "of_which_zero_point_kJ_mol": 10.5, "entropy_at_298_K_J_mol_K": -221.0, "parting": ["Ir–C 2.28 Å, order 0.51; summed over that group's 3 donor atoms, 0.62", "Si–N 1.91 Å, order 0.70"], "forming": ["Ir–N 2.16 Å, order 0.47", "Si–C 2.25 Å, order 0.54"], "charge_on_the_first_reactants_atoms_e": 0.04, "structure_Å": "Ir 0.00 0.00 0.00; C -1.80 -2.86 -1.07; H -2.47 -3.12 -1.90; H -1.82 -3.59 -0.25; C -0.58 -2.27 -1.42; H -0.53 -1.82 -2.42; C 0.59 -2.12 -0.62; H 1.52 -2.00 -1.19; H 0.71 -2.77 0.24; C 0.85 0.16 1.74; O 1.36 0.34 2.75; C -1.03 1.34 -0.91; O -1.56 2.21 -1.45; C 1.54 0.54 -0.94; O 2.48 0.83 -1.52; C -1.58 -1.90 1.80; H -2.55 -2.32 2.13; H -1.02 -2.68 1.29; H -1.01 -1.59 2.68; N -1.81 -0.73 0.92; C -2.39 0.32 1.80; H -1.70 0.52 2.63; H -2.57 1.24 1.25; H -3.35 -0.03 2.22; Si -3.03 -1.07 -0.51; H -4.11 -2.04 -0.13; H -2.85 -0.76 -1.95; H -3.76 0.22 -0.18"}], "lowest_complexes_found": [{"what": "the products' complex", "enthalpy_over_the_free_reactants_at_298_K_kJ_mol": {"ωB97M-V": 52.9, "PW6B95-D3(BJ)": 60.0, "PBE0-D3(BJ)": 53.1, "r²SCAN-D4": 53.0, "range": "7.1 kJ/mol, 13% of their mean size", "signs": "agree"}, "entropy_at_298_K_J_mol_K": -213.8, "parting": ["Ir–C 2.16 Å, order 0.64; summed over that group's 3 donor atoms, 1.25", "Si–N 2.62 Å, order 0.12"], "forming": ["Ir–N 2.09 Å, order 0.55", "Si–C 1.89 Å, order 1.02"], "charge_on_the_first_reactants_atoms_e": 0.19}]}], "rates": {"°C": [100, 200, 300, 400], "log10_rate_constant_cm3_per_molecule_and_s": {"ωB97M-V": [-34.6, -30.9, -28.5, -26.7], "PW6B95-D3(BJ)": [-33.7, -30.2, -27.9, -26.2], "PBE0-D3(BJ)": [-33.2, -29.8, -27.6, -25.9], "r²SCAN-D4": [-32.3, -29.1, -27.0, -25.4], "range": [2.3, 1.8, 1.5, 1.3]}, "ωB97M-V_log10_chance_per_collision": [-25.1, -21.4, -19.0, -17.3], "ωB97M-V_limited_at_300_°C_by": "a saddle", "ωB97M-V_tunnelling_factor_at_the_highest_saddle": [1.0, 1.0, 1.0, 1.0]}, "doubts": ["Some of these results are doubtful; see the notes after them."], "notes_on_the_results": {"doubts": ["Only one of the two searches found the lowest saddle, and it found no other near it. So this pair's saddles are easily missed, and a far lower one may exist."]}, "run_times": ["search over shapes, conformers and spins, with the learned potential OrbMol-v2, 4 runs (12 to 16 atoms): 20 to 67 s each on 4 vCPUs (AMD EPYC, Intel Xeon).", "ωB97X-D3(BJ) relaxations and vibrations, and single points in four functionals, in PySCF, 2 runs (15 to 16 atoms): 1,113 to 1,408 s each on 8 vCPUs (AMD EPYC).", "ωB97X-D3(BJ) relaxations and vibrations, and single points in four functionals, in PySCF, 2 runs (12 to 13 atoms): 223 to 245 s each on 4 vCPUs (AMD EPYC, Intel Xeon).", "search for a reaction's path, with the learned potential OrbMol-v2, 3 runs (28 atoms): 1,840 to 2,896 s each on 16 vCPUs (AMD EPYC).", "ωB97X-D3(BJ) saddle search and vibrations, and single points in four functionals, in PySCF (28 atoms): 3,671 s on 16 vCPUs (AMD EPYC).", "ωB97X-D3(BJ) relaxation of a complex, its vibrations, and single points in four functionals, in PySCF (28 atoms): 5,522 s on 16 vCPUs (AMD EPYC).", "CCSD(T) in a triple-zeta basis, and MP2 in that and a quadruple-zeta one, in PySCF, 2 runs (15 to 16 atoms): 3,580 to 4,898 s each on 32 vCPUs (AMD EPYC).", "CCSD(T) in a triple-zeta basis, and MP2 in that and a quadruple-zeta one, in PySCF, 2 runs (12 to 13 atoms): 267 to 349 s each on 8 vCPUs (AMD EPYC)."]}